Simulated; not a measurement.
{"material": "R-3m RbPrSe₂(10-14) on P-4m2 Ga₂AsP(112) [zincblende (110)]", "family": "junctions of semiconductors and insulators", "design": {"substrate": "Ga2AsP", "film": "RbPrSe2", "fit": 1}, "method": "One abrupt interface between two stoichiometric slabs in vacuum, at 0 K, with the film strained to the substrate. Indices are on the axes of each space group's standard setting. Each crystal was relaxed beforehand in r²SCAN+rVV10 in VASP. The learned potential PET-MAD ranked its faces and endings, and with D3 chose the arrangement, and but for magnetic metals and some other magnets set the film's thinning and inner displacements and each slab's far face, which DFT holds as they are. r²SCAN+rVV10 in our DFT code (PAW, 480 eV, dipole correction) relaxed up to 6 Å on each side of the interface, and the same atoms of each slab alone, for up to three pairs of endings. The values are those of the pair with the highest work of separation less the cost of its two cuts, which is the potential's less what the bare slabs gain in DFT. Band edges are those of the unstrained bulk crystals in HSE06, plus any spin–orbit shift from r²SCAN in VASP, lined up by the atoms' potentials in each slab's middle, and followed to the interface along any field there.", "check_against_measurements": {"summary": "The valence offsets were compared with published measurements on 103 pairs, whatever face was measured, and the conduction offsets on 40, many of them derived from measured gaps. They were 0.91 and 0.93 eV off (root mean square). Half of the valence offsets were within 0.38 eV, but 19 missed by over 1 eV, and the worst by 3.9 eV. Sorted afterwards, those with a face that is said to be made neutral by a partly filled plane, or with a warning of a field, did no better than predicting no change, and those with a gap of over 6 eV were about 1.2 eV off. The work and the dipole are unchecked. About a fifth of the library was added after this comparison: most of its magnets, ordered alloys and semimetals, every crystal of over 24 atoms, and those with Pr, Nd or a noble gas.", "properties": {"valence offset": {"bar": "missed, with a mean error in a change of 0.92 eV, against a bar of 0.35 and 1.76 for predicting no change", "least_change_taken_as_resolved": "0.95 eV"}, "conduction offset": {"bar": "missed, with a mean error in a change of 0.70 eV, against a bar of 0.35 and 1.42 for predicting no change", "least_change_taken_as_resolved": "0.95 eV"}}}, "warnings": ["The 4f electrons of Pr are held in the core, as for a trivalent atom, by pslibrary's PAW files with an added f projector that was set by agreement with VASP.", "Ga₂AsP is a small ordered cell, which stands for a crystal whose mixed atoms are usually disordered. Its gap and band edges may differ from a random one's by a few tenths of an eV.", "In real RbPrSe₂, 4f levels can lie inside this gap, which may then be narrower, and neither code has them.", "Nothing tests how far the two crystals would react in time, or whether this interface could be grown. Other faces, endings or oxygen contents can give very different values."], "substrate": {"formula": "Ga2AsP", "space_group": "P-4m2", "lattice_lengths_A": [3.912, 3.912, 5.561], "face": "(112)", "cells_in_the_ending": 1, "outer_planes_before_relaxing": "Ga₂AsP, Ga₂AsP at 2.0 Å", "on_the_relaxed_bare_face": "each element's outermost atom lies at a depth of 0.0 Å for As, 0.1 Å for P and 0.7 Å for Ga", "hse06_gap_eV": 1.76, "r2scan_rvv10_gap_without_spin_orbit_coupling_eV": 1.45, "spin_orbit_coupling_included": true, "bare_ionisation_energy_eV": 5.39, "bare_electron_affinity_eV": 3.63}, "film": {"formula": "RbPrSe2", "space_group": "R-3m", "lattice_lengths_A": [4.378, 4.378, 23.768], "face": "(10-14)", "cells_in_the_ending": 1, "outer_planes_before_relaxing": "RbPrSe, Se at 0.4 Å", "on_the_relaxed_bare_face": "each element's outermost atom lies at a depth of 0.0 Å for Rb, 0.0 Å for Se and 0.4 Å for Pr", "note": "The lattice lengths are the unstrained crystal's, and the bare levels the strained film's.", "hse06_gap_eV": 2.51, "r2scan_rvv10_gap_without_spin_orbit_coupling_eV": 2.19, "spin_orbit_coupling_included": true, "bare_ionisation_energy_eV": 5.04, "bare_electron_affinity_eV": 2.52}, "fit": "3 cells of RbPrSe₂(10-14) on 3 of Ga₂AsP(112), with [20-2-1] along [20-1], in 130.2 Å² and 216 atoms; the film is strained by +3.3% and +2.1% in the plane and −0.8% along its normal", "values": {"valence_offset_eV": -0.66, "conduction_offset_eV": 0.09, "work_of_separation_J_per_m2": 0.36, "shortest_distance_across_A": 2.54, "interface_dipole_eV": -1.01, "alignment": "between types I and II, as the two conduction edges are nearly level"}, "standard_errors": {}, "definitions": {"valence_offset_eV": "The film's valence edge less the substrate's.", "conduction_offset_eV": "The film's conduction edge less the substrate's.", "work_of_separation_J_per_m2": "The energy to part the interface into two relaxed slabs, with the film still strained.", "shortest_distance_across_A": "The shortest distance between an atom of the substrate and one of the film.", "interface_dipole_eV": "How far joining raises the film's levels against the substrate's, from where a common vacuum level puts them."}, "search": ["the learned potential PET-MAD, with D3's dispersion, relaxed 32 placings, and has a work of separation of 0.38 J/m² for this one", "Ga₂AsP ends, before relaxing and in one cell of its face, in Ga₂AsP, Ga₂AsP at 2.0 Å", "RbPrSe₂ ends, before relaxing and in one cell of its face, in RbPrSe, Se at 0.4 Å", "Ga₂AsP's indices are on its ordered cell's axes, and its (112) is the (110) face of its parent zincblende", "the potential has no spin, and was given La in place of Pr"], "other_endings": [], "bonding": "shortest distance across 2.54 Å (Se–Ga, the film's atom first); contacts within 1.17 times their covalent radii and 0.7 Å of both atoms' shortest: Se–Ga 1.5 per nm² at 2.54 Å, Pr–As 1.5 per nm² at 3.25–3.48 Å, Rb–As 0.8 per nm² at 3.26 Å, Pr–P 1.5 per nm² at 3.29–3.46 Å, Rb–P 0.8 per nm² at 3.34 Å, Rb–Ga 1.5 per nm² at 3.67–3.69 Å, Pr–Ga 0.8 per nm² at 3.67 Å", "structure": {"cell_A": [[5.533, 7.845, 0.0], [-11.065, 7.845, 0.0], [0.0, 0.0, 56.0]], "symbols": "Ga As P Ga Ga As P Ga Ga As P Ga Ga As P Ga Ga As P Ga Ga As P Ga Ga As P Ga Ga As P Ga Ga As P Ga Ga As P Ga Ga As P Ga Ga As P Ga Ga As P Ga Ga As P Ga Ga As P Ga Ga As P Ga Ga As P Ga Ga As P Ga Ga As P Ga Ga As P Ga Ga As P Ga Ga As P Ga Ga As P Ga Ga As P Ga Ga As P Ga Ga As P Ga Ga As P Ga Ga As P Ga Ga As P Ga Ga As P Ga Ga As P Ga Ga As P Ga Ga As P Ga Ga As P Ga Ga As P Ga Ga As P Ga Se Rb Pr Se Se Rb Pr Se Se Rb Pr Se Se Rb Pr Se Se Rb Pr Se Se Rb Pr Se Se Rb Pr Se Se Rb Pr Se Se Rb Pr Se Se Rb Pr Se Se Rb Pr Se Se Rb Pr Se Se Rb Pr Se Se Rb Pr Se Se Rb Pr Se Se Rb Pr Se Se Rb Pr Se Se Rb Pr Se", "substrate_atoms": 144, "positions_from_the_learned_potential_A": [[-3.71, 11.66, 8.16], [-8.11, 5.83, 7.49], [-2.62, 9.69, 7.61], [-9.33, 7.78, 8.2], [-1.37, 9.68, 9.63], [-5.54, 11.7, 9.72], [-5.54, 15.6, 9.76], [-6.94, 5.85, 9.66], [-9.65, 7.74, 11.68], [-2.74, 9.74, 11.67], [-2.75, 13.64, 11.66], [-4.15, 11.72, 11.72], [-6.92, 5.77, 13.61], [-5.53, 15.61, 13.64], [-5.53, 11.69, 13.64], [-1.38, 9.76, 13.68], [-4.15, 11.66, 15.57], [-2.77, 13.66, 15.6], [-2.77, 9.74, 15.6], [-9.68, 7.81, 15.64], [-1.38, 9.71, 17.53], [-5.53, 11.71, 17.57], [-5.53, 15.63, 17.57], [-6.92, 5.86, 17.6], [-9.68, 7.76, 19.49], [-2.77, 9.76, 19.53], [-2.77, 13.68, 19.53], [-4.15, 11.75, 19.56], [-6.92, 5.81, 21.45], [-5.53, 15.65, 21.49], [-5.53, 11.73, 21.49], [-1.38, 9.8, 21.52], [-4.15, 11.7, 23.41], [-2.77, 13.7, 23.45], [-2.77, 9.78, 23.45], [-4.15, 7.85, 23.48], [-1.44, 9.75, 25.46], [-5.47, 11.71, 25.46], [-5.54, 15.64, 25.39], [-6.9, 5.89, 25.42], [-9.73, 7.74, 27.33], [-2.69, 9.77, 27.62], [-2.78, 13.68, 27.36], [-4.16, 11.73, 27.56], [-6.54, 5.82, 28.84], [-5.36, 7.81, 29.5], [-5.6, 11.78, 29.47], [-0.96, 9.76, 29.51], [1.82, 3.82, 8.16], [2.96, 5.83, 7.49], [-8.15, 9.69, 7.61], [1.74, 7.78, 8.2], [-6.9, 9.68, 9.63], [-0.01, 3.85, 9.72], [-0.0, 7.76, 9.76], [-6.94, 13.69, 9.66], [1.41, 7.74, 11.68], [-8.27, 9.74, 11.67], [2.79, 5.8, 11.66], [1.39, 3.88, 11.72], [-6.92, 13.61, 13.61], [0.0, 7.76, 13.64], [0.0, 3.84, 13.64], [-6.92, 9.76, 13.68], [1.38, 3.82, 15.57], [2.77, 5.81, 15.6], [-8.3, 9.74, 15.6], [1.38, 7.81, 15.64], [-6.92, 9.71, 17.53], [-0.0, 3.86, 17.57], [0.0, 7.78, 17.57], [-6.92, 13.7, 17.6], [1.38, 7.76, 19.49], [-8.3, 9.76, 19.53], [2.77, 5.83, 19.53], [1.38, 3.91, 19.56], [-6.92, 13.65, 21.45], [0.0, 7.8, 21.49], [0.0, 3.88, 21.49], [-6.92, 9.8, 21.52], [1.38, 3.86, 23.41], [2.77, 5.85, 23.45], [-8.3, 9.78, 23.45], [-9.68, 7.85, 23.48], [-6.91, 9.77, 25.35], [0.02, 3.88, 25.42], [-0.02, 7.84, 25.39], [-6.88, 13.69, 25.44], [1.38, 7.69, 27.29], [-8.37, 9.75, 27.31], [2.8, 5.86, 27.37], [1.4, 3.98, 27.44], [4.15, 5.93, 29.33], [-10.87, 7.81, 29.46], [0.02, 3.98, 29.41], [-6.58, 9.8, 28.86], [-3.71, 3.82, 8.16], [-2.58, 5.83, 7.49], [2.92, 9.69, 7.61], [-3.8, 7.78, 8.2], [-1.37, 1.84, 9.63], [-0.01, 11.7, 9.72], [-5.54, 7.76, 9.76], [-1.41, 5.85, 9.66], [-4.12, 7.74, 11.68], [2.8, 9.74, 11.67], [-2.75, 5.8, 11.66], [-4.15, 3.88, 11.72], [-1.38, 5.77, 13.61], [-5.53, 7.76, 13.64], [0.0, 11.69, 13.64], [-1.38, 1.92, 13.68], [-4.15, 3.82, 15.57], [-2.77, 5.81, 15.6], [2.77, 9.74, 15.6], [-4.15, 7.81, 15.64], [-1.38, 1.87, 17.53], [0.0, 11.71, 17.57], [-5.53, 7.78, 17.57], [-1.38, 5.86, 17.6], [-4.15, 7.76, 19.49], [2.77, 9.76, 19.53], [-2.77, 5.83, 19.53], [-4.15, 3.91, 19.56], [-1.38, 5.81, 21.45], [-5.53, 7.8, 21.49], [0.0, 11.73, 21.49], [-1.38, 1.96, 21.52], [-4.15, 3.86, 23.41], [-2.77, 5.85, 23.45], [2.77, 9.78, 23.45], [1.38, 7.85, 23.48], [-1.38, 1.9, 25.36], [-0.02, 11.72, 25.4], [-5.53, 7.84, 25.42], [-1.35, 5.88, 25.37], [-4.14, 7.84, 27.36], [2.73, 9.75, 27.35], [-2.85, 5.87, 27.22], [-4.17, 3.92, 27.39], [-1.16, 5.84, 28.74], [0.23, 7.65, 29.41], [-5.3, 3.96, 29.44], [-0.94, 1.96, 28.83], [-8.98, 8.92, 48.51], [4.17, 7.94, 48.44], [1.33, 3.93, 48.15], [-6.67, 12.19, 48.15], [1.44, 4.08, 45.26], [-9.37, 8.36, 45.17], [-6.57, 12.33, 45.18], [3.82, 7.46, 45.0], [-6.55, 12.36, 42.14], [1.09, 3.56, 41.96], [3.86, 7.48, 41.96], [-9.7, 7.85, 41.78], [3.87, 7.52, 38.97], [-6.93, 11.8, 38.79], [-9.69, 7.88, 38.79], [0.72, 3.01, 38.61], [-9.67, 7.93, 35.83], [3.53, 7.04, 35.48], [0.75, 3.09, 35.58], [-7.29, 11.33, 35.46], [0.89, 3.07, 32.69], [-9.95, 7.29, 32.56], [0.13, 5.9, 32.15], [3.16, 6.27, 31.65], [-1.6, 3.69, 48.51], [0.48, 10.56, 48.44], [-2.36, 6.54, 48.15], [0.7, 6.96, 48.15], [-2.24, 6.7, 45.26], [-1.99, 3.13, 45.17], [0.81, 7.1, 45.18], [0.14, 10.07, 45.0], [0.82, 7.13, 42.14], [-2.6, 6.18, 41.96], [0.17, 10.1, 41.96], [-2.32, 2.62, 41.78], [0.18, 10.14, 38.97], [0.45, 6.57, 38.79], [-2.32, 2.65, 38.79], [-2.97, 5.63, 38.61], [-2.3, 2.68, 35.73], [-0.22, 9.63, 35.48], [-2.91, 5.66, 35.52], [0.14, 6.1, 35.22], [-2.85, 5.75, 32.52], [-2.81, 2.35, 31.94], [-3.74, 8.72, 32.45], [-0.89, 9.31, 32.05], [-5.29, 6.31, 48.51], [-3.21, 13.17, 48.44], [-6.04, 9.16, 48.15], [-2.99, 9.57, 48.15], [-5.93, 9.31, 45.26], [-5.68, 5.74, 45.17], [-2.88, 9.72, 45.18], [-3.55, 12.69, 45.0], [-2.86, 9.74, 42.14], [-6.28, 8.79, 41.96], [-3.52, 12.71, 41.96], [-6.01, 5.23, 41.78], [-3.51, 12.75, 38.97], [-3.24, 9.19, 38.79], [-6.0, 5.26, 38.79], [-6.66, 8.24, 38.61], [-5.95, 5.31, 35.8], [-3.84, 12.19, 35.76], [-6.64, 8.3, 35.64], [-3.62, 8.59, 35.43], [-6.73, 8.39, 32.71], [-6.42, 4.9, 32.47], [-7.09, 11.33, 32.5], [-4.19, 11.6, 32.66]], "relaxed_positions_A": [[-3.71, 11.66, 8.16], [-8.11, 5.83, 7.49], [-2.62, 9.69, 7.61], [-9.33, 7.78, 8.2], [-1.37, 9.68, 9.63], [-5.54, 11.7, 9.72], [-5.54, 15.6, 9.76], [-6.94, 5.85, 9.66], [-9.65, 7.74, 11.68], [-2.74, 9.74, 11.67], [-2.75, 13.64, 11.66], [-4.15, 11.72, 11.72], [-6.92, 5.77, 13.61], [-5.53, 15.61, 13.64], [-5.53, 11.69, 13.64], [-1.38, 9.76, 13.68], [-4.15, 11.66, 15.57], [-2.77, 13.66, 15.6], [-2.77, 9.74, 15.6], [-9.68, 7.81, 15.64], [-1.38, 9.71, 17.53], [-5.53, 11.71, 17.57], [-5.53, 15.63, 17.57], [-6.92, 5.86, 17.6], [-9.68, 7.76, 19.49], [-2.77, 9.76, 19.53], [-2.77, 13.68, 19.53], [-4.15, 11.75, 19.56], [-6.92, 5.81, 21.45], [-5.53, 15.65, 21.49], [-5.53, 11.73, 21.49], [-1.38, 9.8, 21.52], [-4.15, 11.7, 23.41], [-2.77, 13.7, 23.45], [-2.77, 9.78, 23.45], [-4.15, 7.85, 23.48], [-1.44, 9.75, 25.46], [-5.46, 11.72, 25.46], [-5.54, 15.64, 25.39], [-6.9, 5.89, 25.43], [-9.73, 7.75, 27.34], [-2.67, 9.77, 27.61], [-2.79, 13.68, 27.37], [-4.16, 11.72, 27.57], [-6.53, 5.83, 28.86], [-5.33, 7.81, 29.53], [-5.59, 11.79, 29.47], [-0.96, 9.75, 29.53], [1.82, 3.82, 8.16], [2.96, 5.83, 7.49], [-8.15, 9.69, 7.61], [1.74, 7.78, 8.2], [-6.9, 9.68, 9.63], [-0.01, 3.85, 9.72], [-0.0, 7.76, 9.76], [-6.94, 13.69, 9.66], [1.41, 7.74, 11.68], [-8.27, 9.74, 11.67], [2.79, 5.8, 11.66], [1.39, 3.88, 11.72], [-6.92, 13.61, 13.61], [0.0, 7.76, 13.64], [0.0, 3.84, 13.64], [-6.92, 9.76, 13.68], [1.38, 3.82, 15.57], [2.77, 5.81, 15.6], [-8.3, 9.74, 15.6], [1.38, 7.81, 15.64], [-6.92, 9.71, 17.53], [0.0, 3.86, 17.57], [0.0, 7.78, 17.57], [-6.92, 13.7, 17.6], [1.38, 7.76, 19.49], [-8.3, 9.76, 19.53], [2.77, 5.83, 19.53], [1.38, 3.91, 19.56], [-6.92, 13.65, 21.45], [0.0, 7.8, 21.49], [0.0, 3.88, 21.49], [-6.92, 9.8, 21.52], [1.38, 3.86, 23.41], [2.77, 5.85, 23.45], [-8.3, 9.78, 23.45], [-9.68, 7.85, 23.48], [-6.91, 9.77, 25.36], [0.02, 3.88, 25.43], [-0.02, 7.84, 25.4], [-6.88, 13.69, 25.44], [1.36, 7.68, 27.31], [-8.36, 9.76, 27.34], [2.8, 5.86, 27.37], [1.41, 3.98, 27.45], [4.14, 5.92, 29.33], [-10.89, 7.81, 29.46], [0.01, 4.0, 29.41], [-6.55, 9.79, 28.89], [-3.71, 3.82, 8.16], [-2.58, 5.83, 7.49], [2.92, 9.69, 7.61], [-3.8, 7.78, 8.2], [-1.37, 1.84, 9.63], [-0.01, 11.7, 9.72], [-5.54, 7.76, 9.76], [-1.41, 5.85, 9.66], [-4.12, 7.74, 11.68], [2.8, 9.74, 11.67], [-2.75, 5.8, 11.66], [-4.15, 3.88, 11.72], [-1.38, 5.77, 13.61], [-5.53, 7.76, 13.64], [0.0, 11.69, 13.64], [-1.38, 1.92, 13.68], [-4.15, 3.82, 15.57], [-2.77, 5.81, 15.6], [2.77, 9.74, 15.6], [-4.15, 7.81, 15.64], [-1.38, 1.87, 17.53], [0.0, 11.71, 17.57], [-5.53, 7.78, 17.57], [-1.38, 5.86, 17.6], [-4.15, 7.76, 19.49], [2.77, 9.76, 19.53], [-2.77, 5.83, 19.53], [-4.15, 3.91, 19.56], [-1.38, 5.81, 21.45], [-5.53, 7.8, 21.49], [0.0, 11.73, 21.49], [-1.38, 1.96, 21.52], [-4.15, 3.86, 23.41], [-2.77, 5.85, 23.45], [2.77, 9.78, 23.45], [1.38, 7.85, 23.48], [-1.38, 1.88, 25.36], [-0.02, 11.72, 25.4], [-5.53, 7.84, 25.42], [-1.35, 5.88, 25.38], [-4.16, 7.85, 27.37], [2.71, 9.74, 27.36], [-2.87, 5.88, 27.21], [-4.17, 3.92, 27.39], [-1.18, 5.85, 28.73], [0.22, 7.63, 29.45], [-5.3, 3.95, 29.45], [-0.94, 1.96, 28.84], [-8.9, 9.01, 48.45], [4.24, 8.02, 48.38], [1.41, 4.01, 48.08], [-6.6, 12.27, 48.09], [1.52, 4.17, 45.19], [-9.29, 8.44, 45.1], [-6.5, 12.41, 45.11], [3.9, 7.54, 44.93], [-6.48, 12.44, 42.07], [1.17, 3.65, 41.9], [3.93, 7.57, 41.89], [-9.63, 7.93, 41.72], [3.94, 7.6, 38.9], [-6.85, 11.89, 38.72], [-9.62, 7.96, 38.72], [0.79, 3.1, 38.55], [-9.62, 7.97, 35.78], [3.57, 7.07, 35.46], [0.77, 3.11, 35.54], [-7.26, 11.35, 35.45], [0.92, 3.01, 32.65], [-9.93, 7.3, 32.53], [0.15, 5.81, 32.15], [3.16, 6.23, 31.65], [-1.53, 3.78, 48.45], [0.55, 10.64, 48.38], [-2.28, 6.63, 48.08], [0.78, 7.04, 48.09], [-2.17, 6.78, 45.19], [-1.91, 3.21, 45.1], [0.88, 7.18, 45.11], [0.21, 10.15, 44.93], [0.9, 7.21, 42.07], [-2.52, 6.26, 41.9], [0.25, 10.18, 41.89], [-2.25, 2.7, 41.72], [0.25, 10.22, 38.9], [0.52, 6.66, 38.72], [-2.24, 2.73, 38.72], [-2.89, 5.71, 38.55], [-2.25, 2.73, 35.68], [-0.18, 9.66, 35.45], [-2.87, 5.68, 35.48], [0.17, 6.1, 35.16], [-2.82, 5.77, 32.48], [-2.81, 2.32, 31.98], [-3.73, 8.73, 32.48], [-0.9, 9.36, 32.04], [-5.21, 6.39, 48.45], [-3.13, 13.25, 48.38], [-5.97, 9.24, 48.08], [-2.91, 9.66, 48.09], [-5.86, 9.4, 45.19], [-5.6, 5.83, 45.1], [-2.81, 9.8, 45.11], [-3.48, 12.77, 44.93], [-2.79, 9.82, 42.07], [-6.21, 8.88, 41.9], [-3.44, 12.8, 41.89], [-5.94, 5.32, 41.72], [-3.43, 12.83, 38.9], [-3.17, 9.27, 38.72], [-5.93, 5.35, 38.72], [-6.58, 8.33, 38.55], [-5.91, 5.36, 35.74], [-3.8, 12.21, 35.73], [-6.61, 8.32, 35.61], [-3.59, 8.61, 35.4], [-6.72, 8.41, 32.67], [-6.41, 4.94, 32.44], [-7.07, 11.32, 32.56], [-4.18, 11.6, 32.63]], "largest_force_eV_per_A": 0.026}, "run_times": ["structure search with the learned potential PET-MAD and D3 (216 atoms): 631 s on 16 vCPUs (AMD EPYC).", "r²SCAN+rVV10 potentials and edges of a bulk crystal in our DFT code, 2 runs (4 atoms): 6 to 7 s each on 16 vCPUs (AMD EPYC, Intel Xeon).", "HSE06 band edges of a bulk crystal in our DFT code (4 atoms): 6 s on 16 vCPUs (AMD EPYC).", "HSE06 band edges of a bulk crystal in our DFT code (4 atoms): 21 s on 16 vCPUs (AMD EPYC).", "r²SCAN+rVV10 relaxation of a slab in our DFT code, 3 runs (72 to 216 atoms): 118 to 1,327 s each on 16 vCPUs (AMD EPYC, Intel Xeon).", "r²SCAN+rVV10 single point of a slab in our DFT code, 3 runs (72 to 216 atoms): 77 to 374 s each on 16 vCPUs (Intel Xeon)."]}